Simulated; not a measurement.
{"formula": "Y12Cr5C15", "space_group": "P-62m", "property": "orbital make-up of the electronic states", "method": {"name": "r²SCAN, with Löwdin's projections of the states", "program": "our DFT code", "known_error": "In our tests on 61 crystals, our DFT code and VASP agreed within 0.05 eV on a centre and 1 point on a share nine times in ten, but another choice of orbitals often changes a share by 10 to 60% of itself, and typically moves a centre by 0.1 eV, or by 0.3 for an early metal's d and 0.7 for a metal's p."}, "notes": ["Our DFT code projects the states on free atoms' orbitals, made orthogonal by Löwdin's method, and our own script averages over energy, so counts and shares are approximate.", "A shell's centre is the mean energy of the middle 80% of its filled states, over all its element's atoms, and its marks are the means around their 10% and 90% points. Its count includes its share of the bonds, so a formally empty shell has one too.", "Energies are from the Fermi level, and states are counted down to −17 eV. A shell may have gaps between its marks, so its centre is a mean and needn't be a level. Weight in a distant band can pull a mark far out, and the centre too.", "Densities of states are of both spins, and are converged to about 5%, except beside narrow peaks and in dips. Those at the Fermi level are averaged over about 0.1 eV, so beside a steep edge they take in its tail.", "The rest of the states lies in shells that aren't named, such as most elements' outer s, or in no orbital, as between the atoms. Most metals' empty p shells aren't projected on, so their neighbours' counts and shares take in part of that weight.", "The d shell of Y is wide enough to take in part of the neighbours' states, so its weight in the filled states and at the Fermi level can be too high."], "caution": "The crystal's structure or ground state is in some doubt; see the notes after the results.", "values": {"filled_shells": {"Y 4d": {"electrons_per_atom": 1.9, "centre_eV": -2.94, "lower_mark_eV": null, "upper_mark_eV": -0.6}, "Cr 3d": {"electrons_per_atom": 5.1, "centre_eV": -2.16, "lower_mark_eV": -5.7, "upper_mark_eV": -0.5}, "C 2p": {"electrons_per_atom": 3.2, "centre_eV": -3.28, "lower_mark_eV": -6.0, "upper_mark_eV": -1.3}}, "states_at_the_fermi_level_per_eV_per_atom": 0.21, "mean_states_per_eV_per_atom_in_ranges_from_the_fermi_level": {"−1.5 to 0 eV": 0.53, "−0.3 to 0 eV": 0.11, "0 to 0.3 eV": 0.24, "0 to 1.5 eV": 0.4}, "shares_at_the_fermi_level_percent": {"Y 4d": 48, "C 2p": 27, "Cr 3d": 14, "the rest": 11}, "states_at_the_fermi_level_per_eV_per_atom_of_its_element": {"Y 4d": 0.27, "Cr 3d": 0.19, "C 2p": 0.12}}, "structure": {"cell": {"a": 10.53, "c": 5.073}, "sites": [["Y", "3f", 0.2062, 0, 0], ["Y", "3f", 0.5742, 0, 0], ["Y", "6k", 0.1859, 0.4562, 0.5], ["Cr", "2c", "1/3", "2/3", 0], ["Cr", "3g", 0.8568, 0, 0.5], ["C", "3g", 0.2058, 0, 0.5], ["C", "3g", 0.5505, 0, 0.5], ["C", "3g", 0.6781, 0, 0.5], ["C", "6j", 0.1958, 0.4751, 0]], "relaxed_in": "r²SCAN", "starting_structure": "a guess, made by putting other elements into another crystal's structure, and relaxing or resizing it with learned potentials"}, "ground_state": {"method": "r²SCAN", "program": "our DFT code", "energy_above_hull_meV_per_atom": 0, "magnetic_order": "antiferromagnetic"}, "notes_on_the_results": {"notes": ["Part of Y 4d lies far down, among the s bands, which pull its lower mark down to −9.0 eV, so that isn't given as a value.", "Within 1.5 eV of the Fermi level the density of states, per eV and atom and averaged over about 0.1 eV, is highest (0.76) at +1.40 eV. Within 1.5 eV of the Fermi level it is lowest (0.11) at −0.15 eV.", "The remaining notes are on the crystal's structure and ground state.", "DFT often gives a metal weak moments that the real one lacks, so this one's may not be real."]}, "run_times": {"this_property": ["Our DFT code, r²SCAN single point with density of states (64 atoms, 4×4×4 k-mesh, 448-point k-mesh for the density of states, spin-polarised): 16 min on 16 vCPUs (AMD EPYC)."]}}